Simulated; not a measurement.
{"formula": "Ba2Ca2P2S", "space_group": "I4/mmm", "property": "effective masses", "method": {"name": "r²SCAN+rVV10 without spin–orbit coupling or phonons, as the bare bands' conductivity masses, averaged over each edge's carriers at 300 K", "program": "The DFT code and BoltzTraP2 26.3.1", "known_error": "In our tests against HSE06 with spin–orbit coupling, r²SCAN's mean masses were 8% off for the electrons of 12 semiconductors and 13% off for the holes of nine, which were mostly too light."}, "notes": ["A carrier's mass is the harmonic mean over directions.", "The distance to the next band is the least at one k-point, among the states within 0.1 eV of the edge.", "Coordinates of k are in the reciprocal axes of the conventional cell."], "caution": "The crystal's structure or ground state is in some doubt; see the notes after the results.", "values": {"electron_mass_mₑ": 0.36, "electron_masses_by_direction_mₑ": {"in the ab plane": 0.26, "along c": 1.6}, "electron_density_of_states_mass_mₑ": 0.43, "effective_density_of_conduction_states_at_300_K_per_cm3": 7.2e+18, "conduction_bottom_at": "zone-boundary point k = (0, 0, 1)", "distance_to_the_next_conduction_band_eV": 0.87, "hole_mass_mₑ": 0.78, "hole_masses_by_direction_mₑ": {"in the ab plane": 1.7, "along c": 0.38}, "hole_density_of_states_mass_mₑ": 2.2, "effective_density_of_valence_states_at_300_K_per_cm3": 8.3e+19, "valence_top_at": "near k = (0.13, 0.04, 0)", "distance_to_the_next_valence_band_eV": 0.0}, "structure": {"cell": {"a": 5.068, "c": 16.823}, "sites": [["Ba", "4e", 0, 0, 0.1817], ["Ca", "4c", 0, 0.5, 0], ["P", "4e", 0, 0, 0.3751], ["S", "2a", 0, 0, 0]], "relaxed_in": "r²SCAN+rVV10", "starting_structure": "a guess, made by putting other elements into a structure that a learned potential had relaxed, and scaling its cell"}, "ground_state": {"method": "r²SCAN+rVV10", "program": "dft", "energy_above_hull_meV_per_atom": 208, "magnetic_order": "none"}, "notes_on_the_results": {"notes": ["The remaining notes are on the crystal's structure and ground state.", "At its size, the gap in r²SCAN+rVV10 is typically 20 to 40% too narrow, by our tests, and can be under half the real one."]}, "run_times": {"this_property": ["r²SCAN+rVV10 single point with band energies, 2 runs (7 atoms, 100 k-points): 6 s (bands at 1 k-point) and 12 s (bands at 30 k-points) on 4 vCPUs (AMD EPYC).", "r²SCAN+rVV10 single point with band energies, 5 runs (7 atoms, 100 k-points): from 7 s (bands at 106 k-points) to 9 s (bands at 320 k-points) on 16 vCPUs (AMD EPYC), summing to 41 s.", "BoltzTraP2, band interpolation and Boltzmann transport (7 atoms, 4 bands, 534 irreducible k-points): 19 s on 4 vCPUs (AMD EPYC).", "Together these used 13 vCPU-minutes."]}}